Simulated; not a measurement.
{"subject": "Segregation of Ni to the Σ9 (221)[1-10] symmetric tilt boundary of Cu (fcc)", "series": ["Guests at the Σ9 (221)[1-10] symmetric tilt boundary of Cu (fcc), in which the guest changes", "Ni at the grain boundaries of Cu (fcc), in which the boundary changes", "Ni at the Σ9 (221)[1-10] symmetric tilt boundary of fcc metals, in which the host changes"], "method": "Plane-wave PAW r²SCAN, at a cutoff of 480 eV, with no spin–orbit coupling, zero-point energy or entropy. The periodic cell has 160 sites and one guest for every 0.77 nm² of the boundary, 9.1 Å from its images. Its size is fixed, and its second boundary, whose atoms are held, is 12.2 Å away. The learned potential PET-MAD proposed forms at the boundary from 21 starts. r²SCAN relaxed 6 of those forms, mostly the likeliest to be lowest. The perfect crystal, in a cell of 108 sites, was searched likewise. The starts had the guest both on sites and in holes, and an atom that it replaces goes to the perfect crystal. A guest beside a vacancy wasn't tried, and a large one may lie lower there. Relaxations ran to 0.015 eV/Å, looser than the program's default, on 5 k-points with a Gaussian smearing of 0.25 eV. Each energy is a single point on 31 k-points, at a smearing of 0.15 eV, with a search for lower electronic states, extrapolated to no smearing. In those the program solves a few k-points and interpolates to the rest, which isn't its default, and the search's trials take a coarser mesh. The other cells' meshes are about as dense. The other methods are such single points on r²SCAN's lowest structures, scaled to their own volume of Cu: PBEsol (360 eV, lengths × 0.9964) and RPBE (360 eV, lengths × 1.0269). Neighbours are an element's atoms up to 1.25 times as far as its nearest. A segregation energy is a form's energy less that of the guest's lowest form in the perfect crystal, so a negative one means that the boundary binds it. Whether the guest would dissolve or precipitate isn't tested.", "known_errors": "In our tests on 14 cases in metals, twice the area moved the lowest segregation energy by 0.04 eV on average (6% of the mean size, and at most 0.20 eV), and the change in the work of separation by 0.05 eV on average (5% of the mean size, and at most 0.39 eV). Harder searches on other potentials found a form over 0.05 eV lower, in the bulk or at the boundary, in none of 40 random cases, and on the faces in 1 of 40.", "lab_check": "This sort missed its lab check, of segregation energies in metals. Differences between guests' enthalpies in one metal were off by 0.43 eV, or 139% of their measured size. The median of three of our higher-energy boundaries stood for a polycrystal. Ours is the lowest site's energy at 0 K, while a measurement is made hot, and averages over many sites.", "clean_boundary": {"method": "r²SCAN", "crystal": "fcc", "sigma": 9, "disorientation_deg": 38.94, "energy_J_m2": 0.876, "excess_volume_A": 0.25, "work_of_separation_J_m2": 2.66, "roomiest_hole_radius_A": 1.96, "roomiest_hole_radius_in_the_bulk_A": 1.79, "repeat_in_coincidence_cells": 1, "found_by": "A search of 1,177 trials on interatomic potentials, ranked by the learned PET-MAD, varied the grains' slide, the boundary's number of atoms and its repeat, at the crystal's composition. r²SCAN relaxed the lowest candidates, and this is the lowest of those that ended soundly, or the simplest that ties with it."}, "in_the_perfect_crystal": [{"form": "in place of Cu", "r²SCAN": {"site_without_the_guest": {"neighbours": "12 Cu at a mean 2.53 Å", "Voronoi_volume_A3": 11.4}, "guest_to_neighbours_A": {"Cu": [2.51, 2.51, 2.52, 2.52, 2.52, 2.52, 2.52, 2.52, 2.52, 2.52, 2.52, 2.52]}, "guest_Voronoi_volume_A3": 11.3, "largest_move_of_the_host_A": 0.01, "guest_Bader_charge_e": -0.08}}], "at_the_boundary": [{"form": "in place of Cu, 2.9 Å from the plane (the tightest site)", "such_places_per_nm2": 10.43, "r²SCAN": {"site_without_the_guest": {"neighbours": "12 Cu at a mean 2.52 Å", "Voronoi_volume_A3": 11.3}, "guest_to_neighbours_A": {"Cu": [2.44, 2.48, 2.49, 2.5, 2.51, 2.52, 2.52, 2.52, 2.53, 2.53, 2.53, 2.53]}, "guest_Voronoi_volume_A3": 11.1, "largest_move_of_the_host_A": 0.05, "guest_Bader_charge_e": -0.08, "segregation_energy_eV": 0.0}}, {"form": "in place of Cu, 3.4 Å from the plane", "such_places_per_nm2": 10.43, "r²SCAN": {"site_without_the_guest": {"neighbours": "12 Cu at a mean 2.54 Å", "Voronoi_volume_A3": 11.5}, "guest_to_neighbours_A": {"Cu": [2.49, 2.51, 2.51, 2.51, 2.52, 2.52, 2.52, 2.52, 2.53, 2.53, 2.54, 2.55]}, "guest_Voronoi_volume_A3": 11.3, "largest_move_of_the_host_A": 0.04, "guest_Bader_charge_e": -0.07, "segregation_energy_eV": 0.02}}, {"form": "in place of Cu, 2.2 Å from the plane", "such_places_per_nm2": 10.43, "r²SCAN": {"site_without_the_guest": {"neighbours": "11 Cu at a mean 2.52 Å", "Voronoi_volume_A3": 12.0}, "guest_to_neighbours_A": {"Cu": [2.46, 2.46, 2.49, 2.49, 2.49, 2.49, 2.51, 2.52, 2.52, 2.53, 2.53]}, "guest_Voronoi_volume_A3": 11.8, "largest_move_of_the_host_A": 0.05, "guest_Bader_charge_e": -0.09, "segregation_energy_eV": 0.06}}, {"form": "in place of Cu, 1.6 Å from the plane", "such_places_per_nm2": 10.43, "r²SCAN": {"site_without_the_guest": {"neighbours": "12 Cu at a mean 2.58 Å", "Voronoi_volume_A3": 12.1}, "guest_to_neighbours_A": {"Cu": [2.48, 2.48, 2.49, 2.49, 2.51, 2.52, 2.54, 2.54, 2.54, 2.55, 2.55, 3.07]}, "guest_Voronoi_volume_A3": 11.9, "largest_move_of_the_host_A": 0.05, "guest_Bader_charge_e": -0.08, "segregation_energy_eV": 0.08}}, {"form": "in place of Cu, 1.1 Å from the plane (the roomiest site)", "such_places_per_nm2": 10.43, "r²SCAN": {"site_without_the_guest": {"neighbours": "10 Cu at a mean 2.50 Å", "Voronoi_volume_A3": 12.4}, "guest_to_neighbours_A": {"Cu": [2.35, 2.44, 2.44, 2.46, 2.5, 2.51, 2.51, 2.52, 2.54, 2.55]}, "guest_Voronoi_volume_A3": 12.1, "largest_move_of_the_host_A": 0.06, "guest_Bader_charge_e": -0.05, "segregation_energy_eV": 0.09}}, {"form": "in place of Cu, 0.5 Å from the plane", "such_places_per_nm2": 10.43, "r²SCAN": {"site_without_the_guest": {"neighbours": "10 Cu at a mean 2.47 Å", "Voronoi_volume_A3": 11.7}, "guest_to_neighbours_A": {"Cu": [2.35, 2.43, 2.44, 2.44, 2.45, 2.45, 2.48, 2.49, 2.51, 2.52]}, "guest_Voronoi_volume_A3": 11.5, "largest_move_of_the_host_A": 0.05, "guest_Bader_charge_e": -0.13, "segregation_energy_eV": 0.1}}], "lowest_form": {"segregation_energy_eV": {"r²SCAN": 0.0, "PBEsol": 0.0, "RPBE": 0.0}, "agreement": "In r²SCAN, PBEsol and RPBE the value is within 0.05 eV of zero."}, "cohesion": {"method": "The cell is parted at the weakest cut that was found for the clean boundary (others may be as weak) by 13 Å of vacuum, with a dipole correction, and relaxed. The change in the work of separation is the guest's energy on the faces less that in its lowest form at the boundary (Rice and Wang's measure), so a positive one strengthens it and a negative one embrittles it. This is ideal brittle parting, with no plasticity, and it matters only as far as the guest gathers there. r²SCAN relaxed 3 of the potential's forms on the faces.", "lab_check": "This sort passed its lab check, of the sign of a guest's effect on cohesion in metals. Most of those measurements are loose, and the size of the change is unchecked.", "with_the_guest_in_its_lowest_form_on_or_just_under_either_face": {"form": "in place of Cu, 2.8 Å beneath the outermost plane of a face", "r²SCAN": {"site_without_the_guest": {"neighbours": "12 Cu at a mean 2.52 Å", "Voronoi_volume_A3": 11.4}, "guest_to_neighbours_A": {"Cu": [2.47, 2.5, 2.5, 2.5, 2.51, 2.51, 2.52, 2.52, 2.52, 2.52, 2.53, 2.53]}, "guest_Voronoi_volume_A3": 11.2, "largest_move_of_the_host_A": 0.03, "guest_Bader_charge_e": -0.06, "change_in_work_function_eV": 0.02, "segregation_energy_eV": 0.03}, "change_in_work_of_separation_eV_per_guest": {"r²SCAN": 0.03, "PBEsol": 0.03, "RPBE": 0.03}, "at_this_coverage": {"r²SCAN": {"J_m2": 0.01, "percent_of_the_clean_work": 0.2}}, "agreement": "In r²SCAN, PBEsol and RPBE the value is within 0.05 eV of zero."}, "with_the_guest_left_where_that_cut_finds_it": "That cut misses the guest, which stays 2.3 Å under a face."}, "structure": {"about": "The lowest form at the boundary, relaxed in r²SCAN, in Å, from the guest outwards. The boundary is normal to z.", "cell": [[5.057, 7.585, 0.0], [-5.057, 7.585, 0.0], [0.0, 0.0, 24.346]], "atoms": "Ni 0.00 0.00 0.00; Cu 0.01 0.79 2.31; Cu -0.01 -0.86 -2.33; Cu 1.25 1.26 -1.75; Cu -1.26 1.26 -1.75; Cu -1.25 -1.25 1.79; Cu -2.52 -0.01 0.00; Cu 2.52 0.00 0.00; Cu 1.26 -1.25 1.79; Cu 1.25 -2.13 -0.53; Cu -1.25 2.10 0.64; Cu -1.26 -2.13 -0.53; Cu 1.26 2.10 0.64; Cu -2.52 0.79 2.32; Cu 2.53 0.79 2.32; Cu 2.52 -0.86 -2.33; Cu 0.00 3.36 -1.13; Cu -2.54 -0.86 -2.33; Cu 0.00 -3.43 1.30; Cu 1.25 0.42 -4.12; Cu -1.28 0.42 -4.12; Cu 1.26 -2.97 -2.91; Cu -0.01 2.53 -3.53; Cu 2.53 3.36 -1.12; Cu -1.27 -2.97 -2.91; Cu -2.53 3.36 -1.12; Cu 3.79 1.26 -1.76; Cu 0.00 4.16 1.30; Cu -3.80 1.26 -1.76; Cu -3.78 -1.25 1.81; Cu 0.00 -4.23 -1.12; Cu 3.80 -1.25 1.81; Cu -2.53 -3.42 1.30; Cu 2.53 -3.42 1.30; Cu -1.26 0.39 4.42; Cu 1.26 0.39 4.42; Cu 0.00 2.55 3.90; Cu 1.26 -2.98 3.40; Cu -1.27 -2.98 3.40; Cu -0.01 -1.71 -4.69; Cu 2.52 2.53 -3.53; Cu -2.54 2.53 -3.53; Cu 2.53 2.55 3.90; Cu -2.53 2.55 3.90; Cu 0.00 -1.67 5.08; Cu 2.51 -1.71 -4.69; Cu 1.26 4.62 -2.91; Cu -2.54 -1.71 -4.69; Cu -1.27 4.62 -2.91; Cu 3.78 0.42 -4.12; Cu 1.26 5.45 -0.53; Cu -1.27 5.45 -0.53; Cu -3.80 0.42 -4.12; Cu -1.26 -5.48 0.65; Cu 1.27 -5.48 0.65; Cu -3.79 0.39 4.42; Cu 3.79 0.39 4.42; Cu 1.26 4.60 3.40; Cu -1.27 4.60 3.40; Cu 2.53 -1.67 5.07; Cu -2.53 -1.67 5.07; Cu -0.02 1.70 -5.92; Cu -0.01 -5.06 -3.54; Cu 0.00 -5.03 3.90; Cu -0.01 1.66 6.25; Cu 1.25 -0.44 -6.45; Cu -1.28 -0.44 -6.45; Cu 1.25 3.79 -5.32; Cu 1.25 -3.80 -5.32; Cu 2.51 1.70 -5.92; Cu -1.28 3.79 -5.32; Cu -1.28 -3.80 -5.32; Cu -2.55 1.70 -5.92; Cu 2.52 1.66 6.25; Cu -2.54 1.66 6.25; Cu 1.26 -3.79 5.72; Cu -1.27 -3.79 5.72; Cu 1.26 3.80 5.72; Cu 1.26 -0.43 6.85; Cu -1.27 3.80 5.72; Cu -1.27 -0.43 6.85; Cu -0.01 6.72 -2.33; Cu 0.01 -6.79 2.32; Cu 3.77 -0.44 -6.45; Cu -3.81 -0.44 -6.45; Cu -0.01 5.88 -4.69; Cu -0.02 -2.55 -7.09; Cu 0.00 7.58 0.00; Cu 0.00 5.91 5.08; Cu 3.79 -0.43 6.85; Cu -3.80 -0.43 6.85; Cu -0.01 -2.52 7.48; Cu 2.51 -2.55 -7.09; Cu -2.55 -2.55 -7.09; Cu 2.52 -2.52 7.48; Cu -2.54 -2.52 7.48; Cu -0.03 0.81 -8.26; Cu -0.02 -5.89 -5.92; Cu 1.24 2.98 -7.75; Cu -1.29 2.98 -7.75; Cu -0.01 -5.92 6.24; Cu 1.25 2.94 8.05; Cu -1.28 2.94 8.05; Cu 2.50 0.81 -8.26; Cu -0.01 0.83 8.63; Cu -2.56 0.81 -8.26; Cu -0.02 5.03 -7.09; Cu 1.24 -1.24 -8.77; Cu -1.29 -1.24 -8.77; Cu 2.52 0.83 8.63; Cu -0.01 5.06 7.48; Cu -2.54 0.83 8.63; Cu 1.24 -4.61 -7.75; Cu -1.29 -4.61 -7.75; Cu 1.25 -4.65 8.05; Cu -1.28 -4.65 8.05; Cu 1.25 -1.26 9.26; Cu -1.28 -1.26 9.26; Cu 3.77 -1.24 -8.77; Cu -3.82 -1.24 -8.77; Cu 3.78 -1.26 9.26; Cu -3.81 -1.26 9.26; Cu -0.03 2.55 -9.86; Cu -0.02 -3.37 9.84; Cu 2.50 2.55 -9.86; Cu -2.56 2.55 -9.86; Cu -0.03 -6.78 -8.26; Cu 1.25 2.09 10.41; Cu -1.28 2.09 10.41; Cu 2.51 -3.37 9.84; Cu -2.54 -3.37 9.84; Cu -0.02 4.22 9.84; Cu 1.24 -2.99 -10.36; Cu -1.29 -2.99 -10.36; Cu -0.03 -0.81 -10.87; Cu -0.01 -6.76 8.63; Cu -0.02 0.00 11.05; Cu -0.03 -5.03 -9.86; Cu 2.50 -0.81 -10.87; Cu -2.56 -0.81 -10.87; Cu 2.51 0.00 11.04; Cu -2.55 0.00 11.04; Cu 1.24 4.60 -10.36; Cu -1.29 4.60 -10.36; Cu 1.24 1.24 -11.53; Cu -1.29 1.24 -11.53; Cu 1.25 -5.49 10.41; Cu -1.28 -5.49 10.41; Cu 1.24 -2.09 11.65; Cu -1.29 -2.09 11.65; Cu 5.04 0.00 11.04; Cu 3.77 1.24 -11.53; Cu -3.82 1.24 -11.53; Cu -0.02 3.36 -12.17; Cu -0.03 6.77 -10.87; Cu 2.51 3.36 -12.17; Cu -2.55 3.36 -12.17; Cu -0.02 -4.23 -12.17; Cu 1.24 5.49 11.65; Cu -1.28 5.49 11.65"}, "run_times": ["relaxations with the learned potential PET-MAD, which propose the guest's sites, 3 runs (108 to 160 atoms): 90 to 166 s each on 16 vCPUs (AMD EPYC, Intel Xeon).", "r²SCAN relaxation, 5 runs (108 to 160 atoms): 104 to 298 s each on 8 vCPUs (AMD EPYC).", "r²SCAN single point, with a search for lower electronic states, in the DFT code, 5 runs (108 to 160 atoms): 27 to 73 s each on one H200.", "PBEsol stresses of the perfect crystal, for its lattice, in the DFT code (1 atoms): 4 s on 16 vCPUs (AMD EPYC).", "PBEsol single point, with a search for lower electronic states, in the DFT code, 2 runs (108 atoms): 322 to 393 s each on 8 vCPUs (AMD EPYC).", "RPBE stresses of the perfect crystal, for its lattice, in the DFT code (1 atoms): 5 s on 16 vCPUs (AMD EPYC).", "RPBE single point, with a search for lower electronic states, in the DFT code, 2 runs (108 atoms): 355 to 446 s each on 8 vCPUs (AMD EPYC).", "r²SCAN relaxation, 10 runs (160 atoms): 104 to 486 s each on 16 vCPUs (AMD EPYC).", "r²SCAN single point, with a search for lower electronic states, in the DFT code (160 atoms): 743 s on 16 vCPUs (AMD EPYC).", "r²SCAN single point, with a search for lower electronic states, in the DFT code, 6 runs (160 atoms): 408 to 653 s each on 32 vCPUs (AMD EPYC).", "PBEsol single point, with a search for lower electronic states, in the DFT code, 2 runs (160 atoms): 372 to 611 s each on 16 vCPUs (AMD EPYC).", "RPBE single point, with a search for lower electronic states, in the DFT code, 2 runs (160 atoms): 547 to 695 s each on 16 vCPUs (AMD EPYC).", "r²SCAN relaxation, in which at least one calculation stopped for want of memory: 454 s on 16 vCPUs (AMD EPYC).", "r²SCAN relaxation (160 atoms): 25 s on one H200.", "r²SCAN relaxation (160 atoms): 16 s on one H100.", "r²SCAN single point, with a search for lower electronic states, in the DFT code, in which at least one calculation stopped for want of memory (160 atoms): 938 s on 16 vCPUs (AMD EPYC).", "PBEsol single point, with a search for lower electronic states, in the DFT code, 3 runs (160 atoms): 34 to 40 s each on one H200.", "RPBE single point, with a search for lower electronic states, in the DFT code (160 atoms): 39 s on one H100.", "RPBE single point, with a search for lower electronic states, in the DFT code, 2 runs (160 atoms): 35 to 40 s each on one H200."]}